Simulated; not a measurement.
{"property": "how strain changes a point defect's energies", "host": "3C-SiC", "formula": "SiC", "defect": "an interstitial H paired with an interstitial H", "symbol": "H_i–H_i", "method": "Plane-wave PAW DFT, in a supercell of 256 sites with one k-point away from Γ, Gaussian smearing of 0.01 eV and no symmetry, at 0 K and without vibrations, dispersion or spin–orbit coupling. Each charge starts from its own lowest site, structure and spin, which a search of many sites, rebonded shapes and random moves had found in r²SCAN and HSE06, without strain and with an older build. HSE06 relaxed the atoms to 0.005 eV/Å without strain, and to 0.01 at each strain of the series. DD-r²SCAN and r²SCAN each moved the atoms again, without strain. Each method has its own lattice and elastic constants, and its cutoff's middle is 510 eV in HSE06, 570 eV in DD-r²SCAN and 570 eV in r²SCAN. DD-r²SCAN is a dielectric-dependent global hybrid on r²SCAN, whose 15.3% of exact exchange is the inverse of r²SCAN's optical permittivity. G₀W₀ gives only the slope of the host's gap, on r²SCAN's orbitals and lattice and among 6×6×6 k-points. Each relaxed cell was searched for lower electronic states. A strained one starts from the unstrained structure and magnetic order, so another form may come lower under strain. Dipoles come from the stress less the perfect supercell's, averaged over the defect's own symmetry. Charged formation energies have Kumagai and Oba's correction, with r²SCAN's static permittivity and its slope in the strain. Their dipoles take the band edge's own slope, in place of the program's estimated offset.", "known_error": "Against measurements, and as a share of their mean size, HSE06 missed the volumes of 12 dopants in Si, Ge, GaAs and diamond by 20% on average, the pressure shifts of 16 levels in Si, Ge, GaAs and InP by 19%, and the traceless dipoles of 6 defects in Si and diamond by 26%, with every clear sign right. Most of those levels' shifts are largely the band's own. No other host was checked, and so no oxide or nitride.", "definitions": "Strain and stress are positive in tension. The conventional cell's a lies along x and its b in the plane of x and y, and tensors are listed as xx, yy, zz, yz, xz and xy. The elastic dipole is minus the formation energy's slope in the strain, with the atoms' chemical potentials fixed. The relaxation volume is that energy's slope in the pressure, where 1 Å³ is 6.24 meV/GPa. It's the crystal's change of volume at a fixed number of sites. An atom's listed neighbours are only its nearest, and may leave out bonds that are over about a tenth longer. A charged defect's values depend on where its electrons go, and have the Fermi level tied to the valence band's top unless they name the conduction band. Where a strain splits either edge, dipoles and slopes take its mean, while the series takes the highest valence state and the lowest conduction one. Under biaxial strain the crystal is a film on the named plane with a free face, and under uniaxial stress a bar along the named direction with free sides, both by linear elasticity. Slopes are for the printed orientation under each equivalent plane or direction. The series takes at each sign the one that lowers the energy most, as if the defect could turn. Each charge is oriented and turned by itself, so the difference of two charges' printed slopes needn't be a level's.", "notes": ["At the charge +2: In the search this pair lay above its separated parts at every Fermi level, so it isn't bound, and would last only while they can't move.", "At a biaxial strain of -2% in HSE06, the charge +2 may have changed its form, as an atom moved 0.36 Å."], "host_crystal": {"space_group": "F-43m", "a_b_c_Å": {"HSE06": [4.349, 4.349, 4.349], "DD-r²SCAN": [4.344, 4.344, 4.344], "r²SCAN": [4.357, 4.357, 4.357]}, "volume_per_atom_Å3": {"HSE06": 10.28, "DD-r²SCAN": 10.25, "r²SCAN": 10.34}, "bulk_modulus_GPa": {"HSE06": 232, "DD-r²SCAN": 235, "r²SCAN": 226}, "elastic_constants_in_HSE06_GPa": {"C11": 416, "C12": 140, "C44": 259}, "band_gap_eV": {"HSE06": 2.22, "DD-r²SCAN": 2.6, "r²SCAN": 1.72}, "gap_under_pressure_meV_per_GPa": {"HSE06": -2.6, "DD-r²SCAN": -1.9, "r²SCAN": -2.8, "G₀W₀": -0.7}, "dipole_to_add_per_unit_charge_for_the_conduction_band_in_HSE06_eV": [-0.6, -0.6, -0.6, 0.0, 0.0, 0.0]}, "states": [{"charge": 2, "net_spin_μB": 0, "structure_in_HSE06": {"point_group_within_0.04_Å": "m", "in_words": "One H lies between the sites, with 1 C at 1.11 Å. A second has the same distances.", "nearest_atoms_Å": ["H 0.26 -1.19 -1.20", "H -0.26 1.19 1.20", "C -0.63 -1.66 -1.66", "C -0.56 0.44 0.44"]}, "Bader_charges_and_volumes_in_HSE06": "H +0.11 e and 2.4 Å³; H +0.04 e and 2.6 Å³; the perfect host's C -2.86 e and 16.3 Å³; the perfect host's Si +2.86 e and 4.3 Å³", "elastic_dipole_eV": {"HSE06": [6.4, 6.4, 6.4, -3.6, -4.2, -4.2], "DD-r²SCAN": [6.8, 6.8, 6.8, -3.5, -4.3, -4.3], "r²SCAN": [7.3, 7.2, 7.2, -3.3, -4.3, -4.3]}, "relaxation_volume_Å3": {"HSE06": 4.4, "DD-r²SCAN": 4.6, "r²SCAN": 5.1}, "relaxation_volume_with_the_Fermi_level_at_the_conduction_band_Å3": {"HSE06": 3.6, "DD-r²SCAN": 4.0, "r²SCAN": 4.2}, "slopes_of_the_formation_energy": {"meV_per_%_of_biaxial_strain": {"(0 0 1), (0 1 0), (1 0 0)": {"HSE06": -85, "DD-r²SCAN": -91, "r²SCAN": -98}}, "meV_per_%_of_strain_under_uniaxial_stress": {"[1 1 0], [1 0 1]": {"HSE06": -6, "DD-r²SCAN": -8, "r²SCAN": -12}, "[1 -1 0], [1 0 -1]": {"HSE06": -84, "DD-r²SCAN": -89, "r²SCAN": -92}, "[0 1 1]": {"HSE06": -11, "DD-r²SCAN": -15, "r²SCAN": -20}, "[0 1 -1]": {"HSE06": -79, "DD-r²SCAN": -81, "r²SCAN": -83}}}}, {"charge": 0, "net_spin_μB": 0, "structure_in_HSE06": {"point_group_within_0.04_Å": "m", "in_words": "One H lies between the sites, with 1 C at 1.08 Å. One H lies between the sites, with 1 Si at 1.47 Å. The host's other largest moves are Si by 0.61 Å.", "nearest_atoms_Å": ["H -0.86 1.03 0.86", "H 0.86 -1.03 -0.86", "C 1.57 -1.43 -1.57", "Si 0.00 0.19 0.00"]}, "Bader_charges_and_volumes_in_HSE06": "H -0.19 e and 3.6 Å³; H -0.80 e and 4.1 Å³", "elastic_dipole_eV": {"HSE06": [11.4, 12.8, 11.4, 4.4, -2.9, -4.4], "DD-r²SCAN": [11.7, 12.8, 11.7, 4.5, -3.4, -4.5], "r²SCAN": [12.0, 12.0, 12.0, 4.2, -4.2, -4.2]}, "relaxation_volume_Å3": {"HSE06": 8.2, "DD-r²SCAN": 8.2, "r²SCAN": 8.5}, "slopes_of_the_formation_energy": {"meV_per_%_of_biaxial_strain": {"(0 0 1), (1 0 0)": {"HSE06": -166, "DD-r²SCAN": -168, "r²SCAN": -162}, "(0 1 0)": {"HSE06": -142, "DD-r²SCAN": -150, "r²SCAN": -162}}, "meV_per_%_of_strain_under_uniaxial_stress": {"[1 1 0], [0 1 -1]": {"HSE06": -47, "DD-r²SCAN": -47, "r²SCAN": -47}, "[1 -1 0], [0 1 1]": {"HSE06": -129, "DD-r²SCAN": -131, "r²SCAN": -125}, "[1 0 -1]": {"HSE06": -103, "DD-r²SCAN": -111, "r²SCAN": -125}, "[1 0 1]": {"HSE06": -48, "DD-r²SCAN": -48, "r²SCAN": -47}}}}], "levels": [{"transition": "(+2/0)", "above_the_valence_band_eV": {"HSE06": 0.86, "DD-r²SCAN": 0.95, "r²SCAN": 0.41}, "growth_of_its_distance_from_the_valence_band_meV_per_GPa": {"HSE06": 12, "DD-r²SCAN": 11, "r²SCAN": 11}, "growth_of_its_distance_from_the_conduction_band_meV_per_GPa": {"HSE06": -14, "DD-r²SCAN": -13, "r²SCAN": -13}}], "agreement_of_the_methods": "Each of the defect's volumes and slopes has 3 methods. Of the 16 that aren't close to zero, they agree on every sign, and their range is a median 10% of the largest size. They agree on the order of the charges' volumes.", "series_in_HSE06": {"hydrostatic_pressure": {"volume_change_%": [-1.5, 0.0, 1.5], "pressure_GPa": [3.59, 0.0, -3.37], "band_gap_eV": [2.214, 2.224, 2.232], "charge_+2": {"change_in_formation_energy_meV": [96, 0, -100], "the_same_at_the_conduction_band_meV": [77, 0, -83], "mean_distance_from_H_to_its_1_nearest_C_Å": [1.113, 1.113, 1.113]}, "charge_0": {"change_in_formation_energy_meV": [178, 0, -179], "mean_distance_from_H_to_its_1_nearest_C_Å": [1.08, 1.078, 1.076], "mean_distance_from_H_to_its_1_nearest_Si_Å": [1.474, 1.474, 1.473]}, "(+2/0)_above_the_valence_band_eV": [0.905, 0.864, 0.825]}, "biaxial_strain_on_(0 0 1)_unless_another_is_named": {"strain_%": [-2.0, -1.0, 0.0, 1.0, 2.0], "stress_GPa": [-9.89, -4.78, 0.0, 4.47, 8.65], "volume_change_per_unit_strain": 1.33, "band_gap_eV": [2.02, 2.123, 2.224, 2.052, 1.89], "rise_of_the_valence_top_beyond_its_mean_slope_meV": [89, 42, 0, 77, 153], "what_spin–orbit_coupling_would_add_to_that_rise_meV": [0, 0, 0, -4, -4], "charge_+2": {"plane": ["(0 0 1)", "(0 0 1)", null, "(1 0 0)", "(1 0 0)"], "change_in_formation_energy_meV": [305, 158, 0, 64, 112], "the_same_at_the_conduction_band_meV": [-102, -43, 0, -279, -555], "mean_distance_from_H_to_its_1_nearest_C_Å": [1.111, 1.112, 1.113, 1.113, 1.112]}, "charge_0": {"plane": ["(0 1 0)", "(0 1 0)", null, "(0 0 1)", "(0 0 1)"], "change_in_formation_energy_meV": [270, 137, 0, -167, -332], "mean_distance_from_H_to_its_1_nearest_C_Å": [1.084, 1.082, 1.078, 1.079, 1.082], "mean_distance_from_H_to_its_1_nearest_Si_Å": [1.479, 1.477, 1.474, 1.475, 1.477]}, "(+2/0)_above_the_valence_band_eV": [0.847, 0.854, 0.864, 0.749, 0.642]}, "uniaxial_stress_along_[1 1 0]_unless_another_is_named": {"strain_%": [-1.0, 0.0, 1.0], "stress_GPa": [-5.02, 0.0, 4.76], "volume_change_per_unit_strain": 0.7, "band_gap_eV": [2.122, 2.224, 2.128], "rise_of_the_valence_top_beyond_its_mean_slope_meV": [70, 0, 40], "what_spin–orbit_coupling_would_add_to_that_rise_meV": [-5, 0, -4], "charge_+2": {"direction": ["[1 1 0]", null, "[1 -1 0]"], "change_in_formation_energy_meV": [143, 0, -13], "the_same_at_the_conduction_band_meV": [-60, 0, -204], "mean_distance_from_H_to_its_1_nearest_C_Å": [1.111, 1.113, 1.112]}, "charge_0": {"direction": ["[1 1 0]", null, "[1 -1 0]"], "change_in_formation_energy_meV": [47, 0, -133], "mean_distance_from_H_to_its_1_nearest_C_Å": [1.078, 1.078, 1.078], "mean_distance_from_H_to_its_1_nearest_Si_Å": [1.474, 1.474, 1.475]}, "(+2/0)_above_the_valence_band_eV": [0.816, 0.864, 0.804]}}, "run_times": ["HSE06 relaxation and search for lower states of the perfect supercell, in the DFT code (256 atoms): 37 s on one H200.", "HSE06 relaxation and search for lower states, in the DFT code, 2 runs (258 atoms): 36 to 44 s each on one H200.", "HSE06 relaxations and searches for lower states under strain of the perfect supercell, in the DFT code, 4 runs (256 atoms): 50 to 97 s each on one H200.", "HSE06 relaxations and searches for lower states under strain of the perfect supercell, in the DFT code, 2 runs (256 atoms): 57 to 106 s each on one H100.", "HSE06 relaxations and searches for lower states under strain, in the DFT code, 2 runs (258 atoms): 214 to 254 s each on one H200.", "DD-r²SCAN relaxation and search for lower states of the perfect supercell, in the DFT code (256 atoms): 44 s on one H200.", "DD-r²SCAN relaxation and search for lower states, in the DFT code, 2 runs (258 atoms): 46 to 58 s each on one H200.", "r²SCAN relaxation and search for lower states of the perfect supercell, in the DFT code (256 atoms): 160 s on 8 vCPUs (AMD EPYC).", "r²SCAN relaxation and search for lower states, in the DFT code, 2 runs (258 atoms): 171 to 242 s each on 8 vCPUs (AMD EPYC)."]}